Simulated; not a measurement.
{"formula": "FrGaH4", "space_group": "P4_2/nmc", "property": "band gap", "method": {"name": "HSE06, without phonons or spin–orbit coupling, but for the values that name the coupling", "program": "dft", "known_error": "In our tests on crystals other than halides to which it gave 4 to 6 eV, HSE06 missed 14 measured band gaps by 0.4 eV on average, nearly always too narrow, and 28 edges of absorption by as much, either way."}, "notes": ["HSE06's band edges were sought on its k-mesh, at points where the ground state's bands lie at or near their edges, and where its own levels pointed to a narrower gap. So a place that symmetry doesn't fix is usually taken from those bands, and is only rough.", "The change that spin–orbit coupling makes to the gap is from HSE06 made self-consistent with it.", "Coordinates of k are in the reciprocal axes of the conventional cell.", "The remaining notes are on the crystal's structure and ground state.", "Nearly all the compounds of Fr from which the hull is built are copies of like elements' compounds, so a missing competing phase is likelier than usual."], "structure": {"origin_choice": 2, "cell": {"a": 5.675, "c": 7.965}, "sites": [["Fr", "2a", 0.75, 0.25, 0.75], ["Ga", "2b", 0.75, 0.25, 0.25], ["H", "8g", 0.25, 0.5215, 0.6349]], "relaxed_in": "r²SCAN", "starting_structure": "a guess, made by putting other elements into another crystal's structure, with its cell estimated from like compounds, by learned potentials and a fit to DFT's volumes"}, "values": {"band_gap_eV": 5.75, "gap_type": "direct", "valence_top_at": "near k = (0, 0, 0.33)", "conduction_bottom_at": "near k = (0, 0, 0.33)", "least_direct_gap_eV": 5.75, "band_gap_with_spin_orbit_eV": 5.7, "gap_type_with_spin_orbit": "indirect, but nearly direct", "least_direct_gap_with_spin_orbit_eV": 5.72}, "ground_state": {"method": "r²SCAN", "program": "dft", "energy_above_hull_meV_per_atom": 0, "band_gap_eV": 5.09, "band_gap_with_spin_orbit_eV": 5.04, "magnetic_order": "none"}, "notes_on_the_results": {"notes": ["The valence bands are as high at Γ, to within 0.01 eV."]}, "run_times": {"this_property": ["HSE06 single point with band energies (12 atoms, 32 k-points, bands at 3 k-points): 8 s on 16 vCPUs (AMD EPYC).", "HSE06 single point (12 atoms, 3×3×3 k-mesh): 5 s on 16 vCPUs (Intel Xeon).", "HSE06+SOC single point (12 atoms, 3×3×3 k-mesh): 2.2 min on 32 vCPUs (Intel Xeon).", "Together these used 75 vCPU-minutes."]}}